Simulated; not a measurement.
{"series": "Adsorption of Ru(EtCp)2 on layered materials", "what_changes": "the material", "about": "These values are gathered from the members' own records, and the series may have further members that aren't given here. A pair of members is compared in the methods that have both. The methods disagree on it if two put it in opposite orders, each by more than any stated margin, and it's otherwise too close to tell if one is within that margin. Signs are counted likewise. A percentage is null where the mean size is within the margin. Agreement between methods doesn't show that they're right.", "quantities": [{"quantity": "adsorption energy, in eV", "methods_and_checks": ["Plane-wave PAW DFT, with one adsorbate in a periodic slab's cell. A learned potential proposed the poses, r²SCAN+rVV10 relaxed the best, and the other functionals took its lowest structure, which they relaxed again on metals and left as it was elsewhere, so another form may be lower in them. Each value is for the lowest structure found in which the adsorbate stays whole, counted from the clean slab and the free adsorbate, and is negative for binding. A member that reacted in every start, or in effect in its lowest structure, is missing. Reactions weren't searched for and no barrier was calculated, so a member with no remark on a lower product may be only metastable too. Members can also differ in their cell, as each one's coverage shows, and unlike surfaces in their slab's thickness and in how fully they're ended."], "members": [{"member": "a free sheet of graphene", "note": "0.8 per nm²; no bond to the surface; its class is unchecked against measurements", "r²SCAN+rVV10": -0.66, "rev-vdW-DF2": -0.63, "RPBE-D3": -0.66}, {"member": "a free monolayer of h-BN", "note": "0.7 per nm²; no bond to the surface; its class is unchecked against measurements", "r²SCAN+rVV10": -0.69, "rev-vdW-DF2": -0.67, "RPBE-D3": -0.68, "HSE06-D3": -0.76, "ωB97M-V": -0.81}, {"member": "a free monolayer of MoS₂", "note": "0.7 per nm²; no bond to the surface; its class is unchecked against measurements", "r²SCAN+rVV10": -0.71, "rev-vdW-DF2": -0.71, "RPBE-D3": -0.8, "HSE06-D3": -1.04, "ωB97M-V": -0.87}, {"member": "a free monolayer of WS₂", "note": "0.7 per nm²; no bond to the surface; its class is unchecked against measurements", "r²SCAN+rVV10": -0.67, "rev-vdW-DF2": -0.65, "RPBE-D3": -0.77, "HSE06-D3": -1.04, "ωB97M-V": -0.84}, {"member": "a free monolayer of WSe₂", "note": "0.7 per nm²; no bond to the surface; its class is unchecked against measurements", "r²SCAN+rVV10": -0.67, "rev-vdW-DF2": -0.63, "RPBE-D3": -0.81, "HSE06-D3": -1.07, "ωB97M-V": -0.84}], "agreement": {"margin": 0.05, "all methods": {"on_each_member's_sign": {"agree": 5, "disagree": 0}, "on_each_pair's_order": {"agree": 0, "disagree": 0, "too_close_to_tell": 10}}, "rev-vdW-DF2 against r²SCAN+rVV10": {"on_each_member's_sign": {"agree": 5, "disagree": 0}, "on_each_pair's_order": {"agree": 0, "disagree": 0, "too_close_to_tell": 10}, "mean_difference": 0.022, "mean_absolute_difference_as_percent_of_the_mean_size": 3.2, "mean_absolute_difference_in_changes_between_members_as_percent_of_their_mean_size": null}, "RPBE-D3 against r²SCAN+rVV10": {"on_each_member's_sign": {"agree": 5, "disagree": 0}, "on_each_pair's_order": {"agree": 0, "disagree": 0, "too_close_to_tell": 10}, "mean_difference": -0.064, "mean_absolute_difference_as_percent_of_the_mean_size": 10.0, "mean_absolute_difference_in_changes_between_members_as_percent_of_their_mean_size": null}, "HSE06-D3 against r²SCAN+rVV10": {"on_each_member's_sign": {"agree": 4, "disagree": 0}, "on_each_pair's_order": {"agree": 0, "disagree": 0, "too_close_to_tell": 6}, "mean_difference": -0.293, "mean_absolute_difference_as_percent_of_the_mean_size": 42.7, "mean_absolute_difference_in_changes_between_members_as_percent_of_their_mean_size": null}, "ωB97M-V against r²SCAN+rVV10": {"on_each_member's_sign": {"agree": 4, "disagree": 0}, "on_each_pair's_order": {"agree": 0, "disagree": 0, "too_close_to_tell": 6}, "mean_difference": -0.155, "mean_absolute_difference_as_percent_of_the_mean_size": 22.6, "mean_absolute_difference_in_changes_between_members_as_percent_of_their_mean_size": null}}}]}